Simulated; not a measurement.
{"formula": "YCmO4", "space_group": "R-3m", "property": "band gap", "method": {"name": "HSE06, without phonons or spin–orbit coupling", "program": "dft"}, "notes": ["HSE06 exaggerates a metal's splitting of the spins, and can make a half-metal of one that really has no such gap, or no moments.", "The calculation keeps the crystal's symmetry, so it could miss a gap that needs orbitals or charges to order, or atoms to pair.", "The remaining notes are on the crystal's structure and ground state.", "Nearly all the compounds of Cm from which the hull is built are copies of like elements' compounds, so a missing competing phase is likelier than usual.", "A partly filled 5f shell has several states in r²SCAN, and a calculation can end in one that is up to 0.1 eV per atom above the lowest, with another gap and another ranking of the magnetic orders.", "The ground state's moments on curium are the spins alone, without the orbital moments that spin–orbit coupling brings. The real moments on curium, and their order, may be quite different, or they may vanish.", "r²SCAN can choose the wrong magnetic order in a metal."], "caution": "Some of these results are doubtful; see the notes after them.", "values": {"band_gap_eV": 0.0, "gap_of_one_spin_eV": 5.96}, "structure": {"cell": {"a": 3.839, "c": 18.15}, "sites": [["Y", "3a", 0, 0, 0], ["Cm", "3b", 0, 0, 0.5], ["O", "6c", 0, 0, 0.1298], ["O", "6c", 0, 0, 0.3795]], "relaxed_in": "r²SCAN", "starting_structure": "a guess, made by putting other elements into another crystal's structure, with its cell estimated from like compounds, by learned potentials and a fit to DFT's volumes"}, "ground_state": {"method": "r²SCAN", "program": "dft", "energy_above_hull_meV_per_atom": 67, "band_gap_eV": 0.0, "band_gap_with_spin_orbit_eV": 0.0, "magnetic_order": "ferromagnetic"}, "notes_on_the_results": {"notes": ["It is a half-metal in HSE06: the minority spin has a gap of 5.96 eV, with the Fermi level about 1.4 eV above the gap's lower edge.", "In r²SCAN it is a half-metal too.", "The remaining notes are on the crystal's structure and ground state.", "Another structure of this formula, one built by analogy with a form of SmYO₄, in space group Cm, lies 17 meV per atom below the crystal.", "r²SCAN puts the filled 5f levels of curium too high and the empty ones too low, which can close a gap, and then makes its magnetic order unreliable. Such salts are usually insulators, so the real crystal may well have a gap."], "on_the_method": {"known_error": "In our tests HSE06 and r²SCAN disagreed on which magnets are half-metals, as on Co₂MnSi and Co₂FeSi, and we have no test of one spin's gap against measurement."}}, "run_times": {"this_property": ["HSE06 single point with band energies, 2 runs (6 atoms, 196 k-points, bands at 10 k-points, spin-polarised): 2.6 to 3.3 min each on 16 vCPUs (Intel Xeon).", "PBEsol+U single point, 3 runs (6 atoms, 32 k-points, spin-polarised): 4 to 5 s each on 4 vCPUs (Intel Xeon), summing to 13 s.", "PBEsol+U search for the lowest filling of the orbitals (6 atoms, 32 k-points, spin-polarised, light settings): 4 s on 4 vCPUs (Intel Xeon).", "Together these used 97 vCPU-minutes."]}}